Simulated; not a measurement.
{"material": "Cc Ga₂Se₃(010) on F-43m SiC(110)", "family": "junctions of semiconductors and insulators", "design": {"substrate": "SiC", "film": "Ga2Se3", "fit": 1}, "method": "One abrupt interface between two stoichiometric slabs in vacuum, at 0 K, with the film strained to the substrate. Indices are on the axes of each space group's standard setting. Each crystal was relaxed beforehand in r²SCAN+rVV10 in VASP. The learned potential PET-MAD ranked its faces and endings, and with D3 chose the arrangement, and but for magnetic metals and some other magnets set the film's thinning and inner displacements and each slab's far face, which DFT holds as they are. r²SCAN+rVV10 in our DFT code (PAW, 480 eV, dipole correction) relaxed up to 6 Å on each side of the interface, and the same atoms of each slab alone, for up to three pairs of endings. The values are those of the pair with the highest work of separation less the cost of its two cuts, which is the potential's less what the bare slabs gain in DFT. Band edges are those of the unstrained bulk crystals in HSE06, plus any spin–orbit shift from r²SCAN in VASP, lined up by the atoms' potentials in each slab's middle, and followed to the interface along any field there.", "check_against_measurements": {"summary": "The valence offsets were compared with published measurements on 103 pairs, whatever face was measured, and the conduction offsets on 40, many of them derived from measured gaps. They were 0.91 and 0.93 eV off (root mean square). Half of the valence offsets were within 0.38 eV, but 19 missed by over 1 eV, and the worst by 3.9 eV. Sorted afterwards, those with a face that is said to be made neutral by a partly filled plane, or with a warning of a field, did no better than predicting no change, and those with a gap of over 6 eV were about 1.2 eV off. The work and the dipole are unchecked. About a fifth of the library was added after this comparison: most of its magnets, ordered alloys and semimetals, every crystal of over 24 atoms, and those with Pr, Nd or a noble gas.", "properties": {"valence offset": {"bar": "missed, with a mean error in a change of 0.92 eV, against a bar of 0.35 and 1.76 for predicting no change", "least_change_taken_as_resolved": "0.95 eV"}, "conduction offset": {"bar": "missed, with a mean error in a change of 0.70 eV, against a bar of 0.35 and 1.42 for predicting no change", "least_change_taken_as_resolved": "0.95 eV"}}}, "known_limit": "Our DFT code often warns that a k-mesh, which is shifted off Γ, lacks the crystal's symmetry. For 107 bulk crystals with that warning, the HSE06 gaps were within 0.1 eV of VASP's. Its effect on the slabs is untested.", "warnings": ["Nothing tests how far the two crystals would react in time, or whether this interface could be grown. Other faces, endings or oxygen contents can give very different values."], "caution": "Some of these results are doubtful; see the notes after them.", "substrate": {"formula": "SiC", "space_group": "F-43m", "lattice_lengths_A": [4.35, 4.35, 4.35], "face": "(110)", "cells_in_the_ending": 1, "outer_planes_before_relaxing": "SiC, SiC at 1.5 Å", "on_the_relaxed_bare_face": "each element's outermost atom lies at a depth of 0.0 Å for C and 0.2 Å for Si", "hse06_gap_eV": 2.22, "r2scan_rvv10_gap_without_spin_orbit_coupling_eV": 1.68, "spin_orbit_coupling_included": false, "bare_ionisation_energy_eV": 6.72, "bare_electron_affinity_eV": 4.5}, "film": {"formula": "Ga2Se3", "space_group": "Cc", "lattice_lengths_A": [6.68, 11.665, 6.658], "face": "(010)", "cells_in_the_ending": 1, "outer_planes_before_relaxing": "GaSe₂, Ga₂Se₂ at 2.0 Å", "on_the_relaxed_bare_face": "each element's outermost atom lies at a depth of 0.0 Å for Se and 0.6 Å for Ga", "note": "The lattice lengths are the unstrained crystal's, and the bare levels the strained film's.", "hse06_gap_eV": 2.06, "r2scan_rvv10_gap_without_spin_orbit_coupling_eV": 1.6, "spin_orbit_coupling_included": true, "bare_ionisation_energy_eV": 5.76, "bare_electron_affinity_eV": 3.71}, "fit": "2 cells of Ga₂Se₃(010) on 6 of SiC(110), with [101] along [1-1-1], in 80.3 Å² and 224 atoms; the film is strained by −1.7% and −3.1% in the plane and +1.4% along its normal", "values": {"valence_offset_eV": 0.11, "conduction_offset_eV": -0.06, "work_of_separation_J_per_m2": 1.33, "shortest_distance_across_A": 1.98, "interface_dipole_eV": -0.84, "alignment": "between types I and II, as the two conduction edges are nearly level"}, "standard_errors": {}, "definitions": {"valence_offset_eV": "The film's valence edge less the substrate's.", "conduction_offset_eV": "The film's conduction edge less the substrate's.", "work_of_separation_J_per_m2": "The energy to part the interface into two relaxed slabs, with the film still strained.", "shortest_distance_across_A": "The shortest distance between an atom of the substrate and one of the film.", "interface_dipole_eV": "How far joining raises the film's levels against the substrate's, from where a common vacuum level puts them."}, "search": ["the learned potential PET-MAD, with D3's dispersion, relaxed 32 placings, and has a work of separation of 1.29 J/m² for this one", "SiC ends, before relaxing and in one cell of its face, in SiC, SiC at 1.5 Å", "Ga₂Se₃ ends, before relaxing and in one cell of its face, in GaSe₂, Ga₂Se₂ at 2.0 Å"], "other_endings": [], "bonding": "shortest distance across 1.98 Å (Ga–C, the film's atom first); contacts within 1.17 times their covalent radii and 0.7 Å of both atoms' shortest: Ga–C 2.5 per nm² at 1.98–2.12 Å, Se–C 1.2 per nm² at 1.98 Å, Se–Si 5.0 per nm² at 2.34–2.68 Å, Ga–Si 1.2 per nm² at 2.41 Å", "structure": {"cell_A": [[6.152, 4.35, 0.0], [-6.152, 8.701, 0.0], [0.0, 0.0, 56.0]], "symbols": "Si C Si C Si C Si C Si C Si C Si C Si C Si C Si C Si C Si C Si C Si C Si C Si C Si C Si C Si C Si C Si C Si C Si C Si C Si C Si C Si C Si C Si C Si C Si C Si C Si C Si C Si C Si C Si C Si C Si C Si C Si C Si C Si C Si C Si C Si C Si C Si C Si C Si C Si C Si C Si C Si C Si C Si C Si C Si C Si C Si C Si C Si C Si C Si C Si C Si C Si C Si C Si C Si C Si C Si C Se Se Ga Se Ga Ga Se Ga Se Se Se Se Ga Se Ga Ga Se Ga Se Se Se Se Ga Se Ga Ga Se Ga Se Se Se Se Ga Se Ga Ga Se Ga Se Se Se Se Ga Se Ga Ga Se Ga Se Se Se Se Ga Se Ga Ga Se Ga Se Se Se Se Ga Se Ga Ga Se Ga Se Se Se Se Ga Se Ga Ga Se Ga Se Se", "substrate_atoms": 144, "positions_from_the_learned_potential_A": [[-1.54, 6.3, 7.85], [-3.08, 5.48, 7.62], [-3.08, 4.35, 9.09], [-1.54, 7.64, 9.12], [-1.54, 6.52, 10.69], [-3.08, 5.43, 10.67], [-3.08, 4.35, 12.21], [-1.54, 7.62, 12.21], [-1.54, 6.53, 13.75], [-3.08, 5.44, 13.75], [3.08, 8.7, 15.28], [-1.54, 7.61, 15.28], [-1.54, 6.53, 16.82], [-3.08, 5.44, 16.82], [3.08, 8.7, 18.36], [-1.54, 7.61, 18.36], [-1.54, 6.52, 19.9], [-3.08, 5.43, 19.91], [3.07, 8.68, 21.44], [-1.53, 7.62, 21.44], [-1.54, 6.5, 22.97], [-3.06, 5.44, 23.0], [3.06, 8.59, 24.45], [-1.58, 7.68, 24.46], [-1.54, 10.65, 7.85], [-3.08, 9.83, 7.62], [-3.08, 8.7, 9.09], [4.61, 3.29, 9.12], [-1.54, 10.87, 10.69], [-3.08, 9.79, 10.67], [-3.08, 8.7, 12.21], [4.61, 3.27, 12.21], [-1.54, 10.88, 13.75], [-3.08, 9.79, 13.75], [-3.08, 8.7, 15.28], [-1.54, 11.96, 15.28], [-1.54, 10.88, 16.82], [-3.08, 9.79, 16.82], [-3.08, 8.7, 18.36], [-1.54, 11.96, 18.36], [-1.54, 10.88, 19.88], [-3.07, 9.8, 19.88], [-3.08, 8.7, 21.4], [4.62, 3.29, 21.4], [-1.55, 10.89, 22.88], [-3.08, 9.84, 22.9], [-3.09, 8.7, 24.33], [-1.56, 11.92, 24.45], [1.53, 1.95, 7.85], [-0.0, 1.13, 7.62], [-0.0, 0.0, 9.09], [1.54, 3.29, 9.12], [1.54, 2.17, 10.69], [-0.0, 1.08, 10.67], [-0.0, 0.0, 12.21], [1.54, 3.27, 12.21], [1.54, 2.18, 13.75], [-0.0, 1.09, 13.75], [0.0, 13.05, 15.28], [1.54, 3.26, 15.28], [1.54, 2.18, 16.82], [0.0, 1.09, 16.82], [-0.0, 13.05, 18.36], [1.54, 3.26, 18.36], [1.54, 2.18, 19.9], [0.0, 1.09, 19.91], [-6.14, 8.71, 21.45], [1.53, 3.26, 21.44], [1.52, 2.21, 23.04], [-0.01, 1.07, 23.04], [0.08, 12.88, 24.52], [1.56, 3.32, 24.49], [1.53, 6.3, 7.85], [-0.0, 5.48, 7.62], [-0.0, 4.35, 9.09], [1.54, 7.64, 9.12], [1.54, 6.52, 10.69], [-0.0, 5.43, 10.67], [-0.0, 4.35, 12.21], [1.54, 7.62, 12.21], [1.54, 6.53, 13.75], [-0.0, 5.44, 13.75], [0.0, 4.35, 15.28], [1.54, 7.61, 15.28], [1.54, 6.53, 16.82], [0.0, 5.44, 16.82], [0.0, 4.35, 18.36], [1.54, 7.61, 18.36], [1.54, 6.52, 19.89], [-0.0, 5.43, 19.91], [-0.0, 4.34, 21.45], [1.53, 7.6, 21.42], [1.52, 6.5, 22.97], [-0.03, 5.42, 23.03], [0.03, 4.21, 24.53], [1.52, 7.71, 24.33], [1.53, 10.65, 7.85], [-0.0, 9.83, 7.62], [-0.0, 8.7, 9.09], [-4.62, 7.64, 9.12], [1.54, 10.87, 10.69], [-0.0, 9.79, 10.67], [-0.0, 8.7, 12.21], [-4.62, 7.62, 12.21], [1.54, 10.88, 13.75], [-0.0, 9.79, 13.75], [0.0, 8.7, 15.28], [-4.61, 7.61, 15.28], [1.54, 10.88, 16.82], [0.0, 9.79, 16.82], [-0.0, 8.7, 18.36], [-4.61, 7.61, 18.36], [-4.61, 6.53, 19.9], [-0.0, 9.79, 19.89], [0.01, 8.7, 21.4], [-4.61, 7.61, 21.43], [-4.57, 6.55, 23.01], [-0.0, 9.84, 22.94], [-0.0, 8.6, 24.27], [-4.53, 7.64, 24.48], [4.61, 6.3, 7.85], [3.07, 5.48, 7.62], [3.08, 4.35, 9.09], [-1.54, 3.29, 9.12], [4.61, 6.52, 10.69], [3.07, 5.43, 10.67], [3.08, 4.35, 12.21], [-1.54, 3.27, 12.21], [4.61, 6.53, 13.75], [3.08, 5.44, 13.75], [3.08, 4.35, 15.28], [-1.54, 3.26, 15.28], [4.61, 6.53, 16.82], [3.08, 5.44, 16.82], [3.08, 4.35, 18.36], [-1.54, 3.26, 18.36], [4.62, 6.52, 19.9], [3.07, 5.44, 19.89], [3.06, 4.36, 21.42], [-1.53, 3.26, 21.45], [4.62, 6.51, 23.0], [3.08, 5.45, 22.95], [3.05, 4.33, 24.48], [-1.57, 3.21, 24.59], [-2.99, 7.9, 48.38], [0.27, 10.3, 48.22], [-1.95, 3.32, 47.77], [0.18, 0.32, 46.36], [0.88, 2.62, 46.25], [-2.27, 7.04, 46.29], [-2.87, 4.7, 46.03], [-5.11, 8.05, 44.3], [-2.79, 8.09, 44.24], [-0.01, 10.2, 44.22], [-0.01, 0.41, 42.35], [-2.79, 4.86, 42.33], [1.04, 2.6, 42.3], [-2.88, 7.94, 40.44], [-2.22, 10.26, 40.36], [-5.3, 8.09, 40.31], [0.2, 10.11, 40.22], [4.12, 4.77, 38.36], [0.29, 0.51, 38.34], [-3.09, 4.76, 38.31], [-3.09, 8.02, 36.44], [0.28, 10.3, 36.41], [-2.04, 3.68, 36.39], [0.2, 0.32, 34.53], [0.85, 2.65, 34.44], [-2.22, 7.0, 34.39], [-2.88, 4.68, 34.31], [-5.11, 8.03, 32.45], [-2.79, 8.12, 32.42], [-0.01, 10.2, 32.4], [0.11, 0.34, 30.42], [-2.74, 5.05, 30.52], [1.06, 2.53, 30.57], [-2.73, 8.09, 28.28], [-2.2, 10.43, 28.39], [-5.19, 8.11, 28.27], [0.22, 10.16, 28.45], [3.95, 6.04, 25.92], [0.19, 0.95, 26.54], [-3.34, 5.14, 26.62], [3.16, 5.73, 48.38], [0.27, 3.77, 48.22], [-1.95, 9.85, 47.77], [0.18, 6.85, 46.36], [0.88, 9.15, 46.25], [3.88, 4.87, 46.29], [3.28, 2.52, 46.03], [1.05, 5.88, 44.3], [3.37, 5.91, 44.24], [-0.01, 3.68, 44.22], [-0.01, 6.93, 42.35], [3.36, 2.68, 42.33], [1.04, 9.12, 42.3], [3.27, 5.76, 40.44], [-2.22, 3.74, 40.36], [0.85, 5.91, 40.31], [0.2, 3.59, 40.22], [-2.03, 6.94, 38.36], [0.29, 7.03, 38.34], [3.07, 2.58, 38.31], [3.07, 5.85, 36.44], [0.28, 3.77, 36.41], [-2.04, 10.21, 36.39], [0.2, 6.85, 34.53], [0.85, 9.18, 34.44], [3.93, 4.83, 34.39], [3.27, 2.5, 34.31], [1.04, 5.86, 32.45], [3.36, 5.95, 32.42], [-0.01, 3.67, 32.4], [0.07, 6.98, 30.45], [3.35, 2.9, 30.31], [1.11, 9.19, 30.52], [3.44, 5.96, 28.38], [-2.22, 3.95, 28.53], [1.08, 5.74, 28.63], [0.21, 3.54, 28.57], [-1.83, 6.92, 26.26], [0.35, 5.98, 26.36], [-1.88, 10.48, 25.8]], "relaxed_positions_A": [[-1.54, 6.3, 7.85], [-3.08, 5.48, 7.62], [-3.08, 4.35, 9.09], [-1.54, 7.64, 9.12], [-1.54, 6.52, 10.69], [-3.08, 5.43, 10.67], [-3.08, 4.35, 12.21], [-1.54, 7.62, 12.21], [-1.54, 6.53, 13.75], [-3.08, 5.44, 13.75], [3.08, 8.7, 15.28], [-1.54, 7.61, 15.28], [-1.54, 6.53, 16.82], [-3.08, 5.44, 16.82], [3.08, 8.7, 18.36], [-1.54, 7.61, 18.36], [-1.54, 6.52, 19.91], [-3.08, 5.43, 19.91], [3.07, 8.68, 21.45], [-1.53, 7.62, 21.45], [-1.54, 6.5, 22.98], [-3.06, 5.44, 23.0], [3.05, 8.59, 24.44], [-1.57, 7.68, 24.46], [-1.54, 10.65, 7.85], [-3.08, 9.83, 7.62], [-3.08, 8.7, 9.09], [4.61, 3.29, 9.12], [-1.54, 10.87, 10.69], [-3.08, 9.79, 10.67], [-3.08, 8.7, 12.21], [4.61, 3.27, 12.21], [-1.54, 10.88, 13.75], [-3.08, 9.79, 13.75], [-3.08, 8.7, 15.28], [-1.54, 11.96, 15.28], [-1.54, 10.88, 16.82], [-3.08, 9.79, 16.82], [-3.08, 8.7, 18.36], [-1.54, 11.96, 18.36], [-1.54, 10.88, 19.89], [-3.08, 9.8, 19.89], [-3.09, 8.7, 21.41], [4.61, 3.29, 21.41], [-1.55, 10.89, 22.9], [-3.09, 9.84, 22.91], [-3.09, 8.69, 24.33], [-1.56, 11.92, 24.48], [1.53, 1.95, 7.85], [-0.0, 1.13, 7.62], [-0.0, 0.0, 9.09], [1.54, 3.29, 9.12], [1.54, 2.17, 10.69], [-0.0, 1.08, 10.67], [-0.0, 0.0, 12.21], [1.54, 3.27, 12.21], [1.54, 2.18, 13.75], [0.0, 1.09, 13.75], [0.0, 13.05, 15.28], [1.54, 3.26, 15.28], [1.54, 2.18, 16.82], [0.0, 1.09, 16.82], [0.0, 13.05, 18.36], [1.54, 3.26, 18.36], [1.53, 2.18, 19.91], [0.0, 1.09, 19.91], [-6.14, 8.71, 21.46], [1.53, 3.26, 21.45], [1.52, 2.21, 23.05], [-0.01, 1.07, 23.05], [0.08, 12.89, 24.52], [1.55, 3.29, 24.54], [1.53, 6.3, 7.85], [-0.0, 5.48, 7.62], [-0.0, 4.35, 9.09], [1.54, 7.64, 9.12], [1.54, 6.52, 10.69], [-0.0, 5.43, 10.67], [-0.0, 4.35, 12.21], [1.54, 7.62, 12.21], [1.54, 6.53, 13.75], [0.0, 5.44, 13.75], [0.0, 4.35, 15.28], [1.54, 7.61, 15.28], [1.54, 6.53, 16.82], [0.0, 5.44, 16.82], [0.0, 4.35, 18.36], [1.54, 7.61, 18.36], [1.54, 6.52, 19.89], [-0.0, 5.43, 19.91], [-0.0, 4.34, 21.46], [1.53, 7.59, 21.42], [1.52, 6.5, 23.0], [-0.03, 5.41, 23.05], [0.02, 4.2, 24.53], [1.51, 7.69, 24.38], [1.53, 10.65, 7.85], [-0.0, 9.83, 7.62], [-0.0, 8.7, 9.09], [-4.62, 7.64, 9.12], [1.54, 10.87, 10.69], [-0.0, 9.79, 10.67], [-0.0, 8.7, 12.21], [-4.62, 7.62, 12.21], [1.54, 10.88, 13.75], [0.0, 9.79, 13.75], [0.0, 8.7, 15.28], [-4.61, 7.61, 15.28], [1.54, 10.88, 16.82], [0.0, 9.79, 16.82], [0.0, 8.7, 18.36], [-4.61, 7.61, 18.36], [-4.61, 6.53, 19.9], [-0.0, 9.79, 19.89], [0.02, 8.69, 21.41], [-4.61, 7.61, 21.44], [-4.57, 6.55, 23.02], [0.0, 9.85, 22.95], [0.01, 8.6, 24.29], [-4.53, 7.63, 24.51], [4.61, 6.3, 7.85], [3.07, 5.48, 7.62], [3.08, 4.35, 9.09], [-1.54, 3.29, 9.12], [4.61, 6.52, 10.69], [3.07, 5.43, 10.67], [3.08, 4.35, 12.21], [-1.54, 3.27, 12.21], [4.61, 6.53, 13.75], [3.08, 5.44, 13.75], [3.08, 4.35, 15.28], [-1.54, 3.26, 15.28], [4.61, 6.53, 16.82], [3.08, 5.44, 16.82], [3.08, 4.35, 18.36], [-1.54, 3.26, 18.36], [4.61, 6.52, 19.91], [3.07, 5.44, 19.89], [3.06, 4.36, 21.43], [-1.54, 3.25, 21.46], [4.61, 6.5, 23.0], [3.08, 5.44, 22.96], [3.04, 4.33, 24.51], [-1.58, 3.21, 24.6], [-2.97, 7.9, 48.42], [0.3, 10.3, 48.25], [-1.92, 3.32, 47.8], [0.2, 0.32, 46.39], [0.91, 2.62, 46.28], [-2.25, 7.04, 46.32], [-2.85, 4.7, 46.06], [-5.08, 8.05, 44.33], [-2.76, 8.09, 44.28], [0.02, 10.2, 44.26], [0.02, 0.41, 42.38], [-2.77, 4.86, 42.36], [1.07, 2.6, 42.33], [-2.85, 7.94, 40.47], [-2.2, 10.26, 40.39], [-5.27, 8.09, 40.34], [0.22, 10.11, 40.25], [4.14, 4.77, 38.4], [0.31, 0.51, 38.37], [-3.06, 4.76, 38.34], [-3.06, 8.02, 36.47], [0.31, 10.3, 36.44], [-2.01, 3.68, 36.42], [0.22, 0.32, 34.56], [0.88, 2.65, 34.47], [-2.2, 7.0, 34.43], [-2.85, 4.68, 34.34], [-5.08, 8.03, 32.48], [-2.77, 8.12, 32.45], [0.02, 10.2, 32.43], [0.12, 0.31, 30.46], [-2.71, 5.07, 30.53], [1.07, 2.51, 30.57], [-2.74, 8.11, 28.3], [-2.18, 10.44, 28.38], [-5.2, 8.1, 28.26], [0.23, 10.15, 28.48], [3.93, 6.05, 25.95], [0.2, 0.98, 26.56], [-3.34, 5.15, 26.63], [3.18, 5.73, 48.42], [0.3, 3.77, 48.25], [-1.92, 9.85, 47.8], [0.2, 6.85, 46.39], [0.91, 9.15, 46.28], [3.91, 4.87, 46.32], [3.3, 2.52, 46.06], [1.07, 5.88, 44.33], [3.39, 5.92, 44.28], [0.02, 3.68, 44.26], [0.02, 6.93, 42.38], [3.39, 2.68, 42.36], [1.07, 9.12, 42.33], [3.3, 5.76, 40.47], [-2.2, 3.74, 40.39], [0.88, 5.91, 40.34], [0.22, 3.59, 40.25], [-2.01, 6.95, 38.4], [0.31, 7.03, 38.37], [3.09, 2.58, 38.34], [3.09, 5.85, 36.47], [0.31, 3.77, 36.44], [-2.01, 10.21, 36.42], [0.22, 6.85, 34.56], [0.88, 9.18, 34.47], [3.95, 4.83, 34.43], [3.3, 2.5, 34.34], [1.07, 5.86, 32.48], [3.39, 5.95, 32.45], [0.02, 3.67, 32.43], [0.08, 6.98, 30.52], [3.37, 2.9, 30.32], [1.14, 9.19, 30.54], [3.45, 5.98, 28.43], [-2.21, 3.97, 28.52], [1.08, 5.75, 28.68], [0.23, 3.54, 28.59], [-1.82, 6.92, 26.27], [0.36, 6.04, 26.45], [-1.79, 10.48, 25.82]], "largest_force_eV_per_A": 0.03}, "notes_on_the_results": {"warnings": ["Alone, the slab of SiC has states deep in its gap, as a face that isn't fully reconstructed does. Its bare levels, the dipole and the work may therefore be far from a real surface's, and so may the line-up where the crystals hardly bond.", "The joined cell has rearranged, moving an atom of Se in Ga₂Se₃ by 1.7 Å, and another search could end elsewhere.", "The crystals have begun to react or mix, and the values include that. These atoms have lost at least half of their shortest bonds to their own crystal, and are bonded to the other: 1 Se of Ga₂Se₃ (from Ga to C)."]}, "run_times": ["structure search with the learned potential PET-MAD and D3 (224 atoms): 537 s on 16 vCPUs (AMD EPYC).", "r²SCAN+rVV10 potentials and edges of a bulk crystal in our DFT code, 2 runs (2 to 10 atoms): 6 to 39 s each on 16 vCPUs (AMD EPYC, Intel Xeon).", "HSE06 band edges of a bulk crystal in our DFT code, 2 runs (2 to 10 atoms): 8 to 19 s each on 16 vCPUs (AMD EPYC, Intel Xeon).", "r²SCAN+rVV10 relaxation of a slab in our DFT code, 3 runs (80 to 224 atoms): 67 to 547 s each on 16 vCPUs (AMD EPYC).", "r²SCAN+rVV10 single point of a slab in our DFT code, 3 runs (80 to 224 atoms): 36 to 412 s each on 16 vCPUs (AMD EPYC, Intel Xeon)."]}